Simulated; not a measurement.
{"reaction": "RhCp(CO)2 + SiH4 → Rh(SiH3)(CO)2 + CpH", "what": "Silylation in the gas: the SiH3 of SiH4 takes the place of Cp on Rh, and that leaves with its H.", "abbreviations": {"CpH": "cyclopentadiene, C5H6", "Cp": "cyclopentadienyl, C5H5"}, "about": "One reaction of two uncharged molecules in the gas. The first is a precursor for atomic layer or chemical vapour deposition, a fragment of one or the product of its earlier exchanges, and the other a co-reactant, etchant, by-product or radical that it may meet. Such reactions run where doses overlap, and are only analogues of those on a surface. The reaction was listed by rule, so the same pair may react faster in another way, and its molecules may never have been made. Each is taken as a monomer, though some, such as BH3 and many of Al's, dimerise. Formulas show which atoms are joined, and no multiple bonds.", "method": {"program": "PySCF 2.15.1, in Gaussian basis sets with density fitting. Elements beyond Kr have scalar-relativistic core potentials, and lighter ones no relativity.", "search": "The learned potential OrbMol-v2 searched each molecule's shapes, conformers and spins. It sought the path from random guesses with the bonds half made, and by drawing the free molecules together, and followed each saddle down on both sides. Isomers of one complex are taken to interconvert freely.", "structures": "The lowest few forms of each molecule and the lowest path's saddles were relaxed in ωB97X-D3(BJ), in def2-TZVP with def2-SVP on C and H. So were that path's intermediates, and the reactants' complex and the deepest one where the potential binds them by over 34 kJ/mol, in one whole spin. That functional also gave the harmonic vibrations (by finite differences), the dipoles, the Mayer bond orders and the Hirshfeld charges, whose free atoms are spherical, spin-restricted Hartree–Fock ones.", "energies": "Single points on those structures in def2-TZVPD, with no counterpoise correction. ωB97M-V is the main method, and each molecule has the spin that is lowest in it. Open shells are unrestricted, and so is a singlet saddle, pair's complex or molecule with a partly filled d shell, where ωB97X-D3(BJ) finds that lower. Those states were tested for stability only in that functional, from which the others start. The d⁰ molecules of Cr, Ru and Os were tested too, unless a doubt says otherwise, but are taken as open shells only where all four functionals prefer that by 8 kJ/mol or more, since exact exchange favours it. Other singlet molecules are restricted and untested. r²SCAN has no exact exchange, and usually puts barriers too low. Spin–orbit coupling is left out, but for the levels of free O, OH and halogen atoms, which are from separate first-order PBE0 runs in our DFT code.", "CCSD(T)": "On restricted Hartree–Fock orbitals with a frozen core, in def2-TZVPP, plus MP2's change on going to def2-QZVPP. It isn't extrapolated to a complete basis. Transition metals' outer s and p shells, and the d shells of Ga to Br and In to I, are correlated in these valence bases with no counterpoise correction, which overbinds their saddles and complexes (by up to 26 kJ/mol, or 39%, in a few tests in MP2).", "thermal_terms": "Ideal gases at 1 bar, of rigid rotors with unscaled harmonic vibrations, each in one conformer. The entropy of modes under about 100 cm⁻¹ is damped by Grimme's formula. All the methods share these terms.", "rates": "Transition-state theory from the free reactants over each saddle, with Eckart's tunnelling. That is in series with their meeting, as hard spheres 5 Å across, and with the products' parting, by detailed balance with such a meeting (or for a single product, with its falling apart at kT/h). They're forward rates, in the limit of high pressure, with any complex in a steady state. An error of 10 kJ/mol changes one eightfold at 300 °C. The shared entropies' error can be tenfold too, and isn't in the spread."}, "known_errors": ["Against measurements on small molecules, ωB97M-V missed three of our five marks. Its reaction enthalpies are off by 7 kJ/mol on average (8%) in 27 cases with no transition metal, which passed, and by 20 (24%) in 14 with one, which missed. Its 16 rates of abstraction are off threefold on average, which passed. Its 12 other rates are off twentyfold, and their changes between like cases by 106%, which missed. The worst are its only two of transition metals: Ti(NMe2)4 with NH3 is ten million times too slow, for no known reason, and Fe(CO)4 with H2, which changes spin, 20,000 times too fast. Its 20 activation energies are off by 7 kJ/mol (42%), which missed. In that order CCSD(T), which lacks that Ti case, is off by 6%, 16%, elevenfold, eightfold and 21%. Four more cases have no calculated rate. Nearly all the rates are of silanes and germanes, and none is of Mo, W, Ru, Rh or Ir, nor of an exchange between centres, a silylation, an addition to an oxo or a transfer of O.", "In 47 random cases with a rate, most of them small, a separate search from other random starts gave one over ten times higher in 1 (2%), by 300,000 times, and over ten times lower in 2.", "DFT refines only the potential's lowest saddle for a stage, unless that fails. "], "molecules": {"RhCp(CO)2": {"spin": "singlet", "reacting_bonds": ["Rh–C 2.23 Å, order 0.39; summed over that group's 5 donor atoms, 1.68"], "charges_e": ["Rh +0.21"], "dipole_D": 2.34, "symmetry_number": 1}, "SiH4": {"spin": "singlet", "reacting_bonds": ["H–Si 1.48 Å, order 0.96"], "dipole_D": 0.0, "symmetry_number": 12}, "Rh(SiH3)(CO)2": {"spin": "singlet", "reacting_bonds": ["Rh–Si 2.29 Å, order 1.06"], "charges_e": ["Rh +0.07"], "dipole_D": 2.26, "symmetry_number": 2}, "CpH": {"spin": "singlet", "reacting_bonds": ["H–C 1.11 Å, order 0.92"], "dipole_D": 0.49, "symmetry_number": 2}}, "reaction_enthalpy_at_298_K_kJ_mol": {"ωB97M-V": 125.1, "PW6B95-D3(BJ)": 124.6, "PBE0-D3(BJ)": 122.0, "r²SCAN-D4": 135.3, "CCSD(T)": 138.7, "range": "16.7 kJ/mol, 13% of their mean size", "signs": "agree"}, "of_which_zero_point_kJ_mol": 4.3, "reaction_entropy_at_298_K_J_mol_K": 40.7, "ωB97M-V_reaction_free_energy_at_1_bar_kJ_mol": {"100 °C": 109.9, "200 °C": 106.0, "300 °C": 102.1, "400 °C": 98.3}, "paths": [{"whole_spin": "singlet", "tries": 128, "path": "The lowest found. A lower one may exist.", "stages": [{"saddle_between": "the reactants' complex and an intermediate that of the reacting bonds has only the old Rh–C and the new Rh–Si, by descents in DFT", "imaginary_mode_cm-1": "166i", "enthalpy_over_the_free_reactants_at_298_K_kJ_mol": {"ωB97M-V": 130.6, "PW6B95-D3(BJ)": 132.4, "PBE0-D3(BJ)": 124.1, "r²SCAN-D4": 121.7, "range": "10.7 kJ/mol, 8% of their mean size", "signs": "agree"}, "of_which_zero_point_kJ_mol": 0.5, "entropy_at_298_K_J_mol_K": -137.9, "parting": ["Rh–C 2.25 Å, order 0.37; summed over that group's 5 donor atoms, 1.36", "H–Si 1.55 Å, order 0.71"], "forming": ["Rh–Si 2.70 Å, order 0.34", "H–C 2.67 Å, order 0.00"], "other_bonds_between_the_two": ["Rh–H 1.91 Å, order 0.25"], "charge_on_the_first_reactants_atoms_e": 0.07, "structure_Å": "Rh 0.00 0.00 0.00; C 2.27 0.84 -0.41; H 3.03 0.18 -0.84; C 1.26 1.49 -1.13; H 1.05 1.40 -2.19; C 0.47 2.21 -0.16; H -0.33 2.90 -0.42; C 1.29 2.30 1.07; H 1.02 2.86 1.96; C 2.35 1.45 0.93; H 3.10 1.21 1.69; C 0.15 -1.86 0.19; O 0.24 -2.99 0.33; C -0.88 0.24 1.66; O -1.41 0.38 2.66; Si -2.21 -0.04 -1.54; H -0.69 -0.22 -1.77; H -2.88 -1.10 -0.77; H -2.66 -0.19 -2.96; H -2.64 1.31 -1.11"}, {"saddle_between": "an intermediate that of the reacting bonds has only the old Rh–C and the new Rh–Si and the products' complex, by descents on the potential, whose saddle is like this one", "imaginary_mode_cm-1": "792i", "enthalpy_over_the_free_reactants_at_298_K_kJ_mol": {"ωB97M-V": 137.8, "PW6B95-D3(BJ)": 135.0, "PBE0-D3(BJ)": 117.1, "r²SCAN-D4": 107.3, "range": "30.5 kJ/mol, 25% of their mean size", "signs": "agree"}, "of_which_zero_point_kJ_mol": -1.7, "entropy_at_298_K_J_mol_K": -136.5, "parting": ["Rh–C 2.32 Å, order 0.34; summed over that group's 5 donor atoms, 1.01", "H–Si 3.22 Å, order 0.00"], "forming": ["Rh–Si 2.37 Å, order 0.82", "H–C 1.79 Å, order 0.25"], "other_bonds_between_the_two": ["Rh–H 1.55 Å, order 0.71", "C–Si 2.83 Å, order 0.13"], "charge_on_the_first_reactants_atoms_e": 0.13, "structure_Å": "Rh 0.00 0.00 0.00; C 0.79 -3.32 0.25; H 1.13 -4.13 -0.40; C 1.65 -2.33 0.85; H 2.74 -2.32 0.81; C 0.86 -1.45 1.59; H 1.23 -0.75 2.35; C -0.54 -1.82 1.39; H -1.32 -1.60 2.11; C -0.51 -3.04 0.58; H -1.40 -3.59 0.27; C 0.23 -1.07 -1.59; O 0.33 -1.67 -2.56; C -0.40 1.42 1.21; O -0.68 2.25 1.94; Si -0.32 1.73 -1.60; H -1.36 -0.69 0.26; H -1.03 1.24 -2.82; H 0.99 2.28 -2.06; H -1.11 2.88 -1.08"}], "lowest_complexes_found": [{"what": "the products' complex", "enthalpy_over_the_free_reactants_at_298_K_kJ_mol": {"ωB97M-V": 27.5, "PW6B95-D3(BJ)": 32.9, "PBE0-D3(BJ)": 13.6, "r²SCAN-D4": 18.2, "range": "19.3 kJ/mol, 84% of their mean size", "signs": "agree"}, "entropy_at_298_K_J_mol_K": -162.0, "parting": ["Rh–C 2.13 Å, order 0.63; summed over that group's 5 donor atoms, 2.19", "H–Si 2.72 Å, order 0.00"], "forming": ["Rh–Si 2.38 Å, order 0.81", "H–C 1.10 Å, order 0.96"], "charge_on_the_first_reactants_atoms_e": 0.14}, {"what": "an intermediate that of the reacting bonds has only the old Rh–C and the new Rh–Si", "enthalpy_over_the_free_reactants_at_298_K_kJ_mol": {"ωB97M-V": 69.6, "PW6B95-D3(BJ)": 75.5, "PBE0-D3(BJ)": 62.3, "r²SCAN-D4": 55.4, "range": "20.1 kJ/mol, 31% of their mean size", "signs": "agree"}, "entropy_at_298_K_J_mol_K": -139.3, "parting": ["Rh–C 2.18 Å, order 0.52; summed over that group's 5 donor atoms, 1.12", "H–Si 2.35 Å, order 0.10"], "forming": ["Rh–Si 2.30 Å, order 0.92", "H–C 2.58 Å, order 0.00"], "other_bonds_between_the_two": ["Rh–H 1.57 Å, order 0.80"], "charge_on_the_first_reactants_atoms_e": 0.13}]}], "rates": {"°C": [100, 200, 300, 400], "log10_rate_constant_cm3_per_molecule_and_s": {"ωB97M-V": [-32.8, -28.7, -26.0, -24.0], "PW6B95-D3(BJ)": [-32.6, -28.5, -25.9, -24.0], "PBE0-D3(BJ)": [-31.1, -27.3, -24.8, -23.1], "r²SCAN-D4": [-30.7, -27.0, -24.6, -22.8], "range": [2.1, 1.7, 1.4, 1.2]}, "ωB97M-V_log10_chance_per_collision": [-23.4, -19.4, -16.7, -14.8], "ωB97M-V_limited_at_300_°C_by": "a saddle", "ωB97M-V_tunnelling_factor_at_the_highest_saddle": [1.5, 1.3, 1.2, 1.1]}, "doubts": ["Some of these results are doubtful; see the notes after them."], "notes_on_the_results": {"doubts": ["DFT didn't confirm the potential's lowest saddle for a stage of the singlet path, so the one given is from its next, which was up to 39 kJ/mol higher."]}, "run_times": ["search over shapes, conformers and spins, with the learned potential OrbMol-v2, 4 runs (5 to 15 atoms): 13 to 73 s each on 4 vCPUs (AMD EPYC, Intel Xeon).", "ωB97X-D3(BJ) relaxations and vibrations, and single points in four functionals, in PySCF, 2 runs (9 to 15 atoms): 368 to 1,182 s each on 8 vCPUs (AMD EPYC).", "ωB97X-D3(BJ) relaxations and vibrations, and single points in four functionals, in PySCF, 2 runs (5 to 11 atoms): 24 to 154 s each on 4 vCPUs (AMD EPYC).", "search for a reaction's path, with the learned potential OrbMol-v2, 2 runs (20 atoms): 477 to 606 s each on 16 vCPUs (AMD EPYC, Intel Xeon).", "ωB97X-D3(BJ) saddle search and vibrations, and single points in four functionals, in PySCF, 2 runs (20 atoms): 1,644 to 12,990 s each on 8 vCPUs (AMD EPYC).", "ωB97X-D3(BJ) relaxation of a complex, its vibrations, and single points in four functionals, in PySCF, 2 runs (20 atoms): 2,546 to 2,684 s each on 8 vCPUs (AMD EPYC).", "CCSD(T) in a triple-zeta basis, and MP2 in that and a quadruple-zeta one, in PySCF (15 atoms): 4,717 s on 32 vCPUs (Intel Xeon).", "CCSD(T) in a triple-zeta basis, and MP2 in that and a quadruple-zeta one, in PySCF (5 atoms): 38 s on 4 vCPUs (AMD EPYC).", "CCSD(T) in a triple-zeta basis, and MP2 in that and a quadruple-zeta one, in PySCF (9 atoms): 898 s on 16 vCPUs (Intel Xeon).", "CCSD(T) in a triple-zeta basis, and MP2 in that and a quadruple-zeta one, in PySCF (11 atoms): 295 s on 8 vCPUs (AMD EPYC)."]}